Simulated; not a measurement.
{"material": "amorphous Si₃₉La₃₄Mg₂₇ oxide", "family": "silicate, aluminate and oxynitride glasses", "design": {"Al": 0, "Mg": 27, "Sr": 0, "La": 34, "Y": 0, "Sc": 0, "Ta": 0, "Ti": 0, "nitrogen": 0}, "nominal_atomic_percent": {"Si": 15.23, "La": 13.28, "Mg": 10.55, "O": 60.94}, "method": "One small cell of this glass, which a learned potential quenched from the melt. r²SCAN in the DFT code relaxed the atoms without spin, in a cell whose volume the potential had set, and HSE06 was run on the result. A gap lies between a cell's highest filled and lowest empty levels at Γ, so tail and defect states count. The formation energy is from the elements' crystals and O₂ and N₂ molecules, with no correction. The quench is many orders of magnitude faster than any real melt's, and the glass has no hydrogen or pores, so a deposited film may be denser or lighter. This composition may crystallise or unmix when it is really melted.", "check_against_measurements": "None of these values has been checked against measurements.", "atoms_in_the_cell": {"La": 10, "Mg": 9, "O": 48, "Si": 12}, "shows_crystalline_order": false, "formation_energy_ev_per_atom": -3.23, "r2scan_gap_ev": 4.379, "hse06_gap_ev": 5.461, "relaxation": {"converged": true, "steps": 11, "energy_change_ev": -0.143, "largest_force_left_ev_per_angstrom": 0.07}, "structure_from_the_learned_potential": {"cubic_cell_side_angstrom": 10.269, "positions_angstrom": {"La": [[1.092, 2.716, 0.505], [6.941, 6.547, 0.148], [0.83, 9.057, 3.54], [5.801, 4.053, 3.89], [4.877, 0.098, 3.098], [9.557, 5.6, 4.568], [7.712, 9.76, 6.28], [5.632, 2.302, 10.032], [2.574, 6.245, 5.783], [8.424, 1.471, 3.223]], "Mg": [[8.917, 1.488, 8.748], [4.444, 7.781, 8.571], [6.87, 6.307, 6.438], [4.303, 7.216, 2.666], [1.525, 3.363, 7.227], [1.868, 5.688, 9.372], [4.984, 1.738, 6.563], [9.646, 5.148, 8.058], [0.511, 0.827, 6.431]], "O": [[7.354, 0.332, 8.615], [4.928, 10.242, 5.574], [4.108, 8.033, 4.427], [8.453, 3.44, 4.631], [6.237, 7.449, 2.223], [9.844, 0.06, 2.0], [9.967, 9.444, 7.347], [8.425, 8.962, 0.146], [2.022, 4.89, 1.021], [6.806, 4.353, 1.255], [7.052, 9.206, 3.95], [5.48, 5.949, 8.533], [0.555, 6.883, 8.175], [2.551, 0.732, 3.565], [8.007, 4.539, 6.907], [9.651, 0.204, 4.795], [0.809, 8.527, 0.668], [6.297, 0.278, 0.812], [3.149, 8.642, 1.864], [1.518, 2.279, 5.485], [8.958, 7.537, 3.042], [2.19, 3.295, 3.051], [2.759, 9.696, 9.611], [6.024, 8.457, 9.496], [4.064, 2.594, 4.838], [3.959, 5.308, 2.889], [9.349, 2.203, 6.999], [9.329, 3.414, 1.821], [0.712, 7.726, 5.589], [6.926, 1.998, 6.063], [6.166, 1.996, 2.947], [3.1, 4.925, 7.799], [10.231, 0.65, 9.852], [7.133, 6.359, 4.409], [5.212, 3.309, 7.947], [1.913, 1.45, 7.967], [1.512, 5.896, 3.513], [3.242, 1.886, 0.001], [5.992, 8.089, 6.517], [4.542, 0.825, 8.3], [8.024, 2.689, 9.93], [3.041, 7.201, 9.912], [8.667, 7.253, 6.689], [3.463, 8.187, 6.919], [5.077, 5.209, 6.057], [0.654, 4.918, 6.235], [0.754, 3.999, 8.964], [8.789, 5.217, 10.035]], "Si": [[6.979, 9.685, 9.897], [2.568, 2.206, 4.285], [3.07, 0.884, 8.944], [8.301, 3.929, 0.669], [2.456, 8.505, 0.385], [10.166, 7.854, 7.044], [9.888, 9.668, 0.517], [2.398, 4.884, 2.579], [4.615, 8.674, 5.862], [8.168, 3.055, 6.222], [4.739, 4.799, 7.617], [7.371, 7.681, 3.418]]}}, "structure_relaxed_by_dft": {"cubic_cell_side_angstrom": 10.269, "positions_angstrom": {"La": [[1.1, 2.743, 0.512], [6.99, 6.599, 0.141], [0.715, 8.979, 3.502], [5.777, 4.057, 3.925], [4.825, 0.083, 3.11], [9.624, 5.381, 4.284], [7.668, 9.776, 6.338], [5.682, 2.325, 10.022], [2.439, 6.299, 5.892], [8.357, 1.394, 3.165]], "Mg": [[8.932, 1.558, 8.79], [4.472, 7.802, 8.57], [6.894, 6.275, 6.472], [4.302, 7.211, 2.685], [1.474, 3.335, 7.199], [1.893, 5.667, 9.346], [4.94, 1.741, 6.572], [9.604, 5.201, 7.974], [0.489, 0.792, 6.414]], "O": [[7.349, 0.428, 8.681], [4.922, 10.236, 5.568], [4.115, 8.037, 4.431], [8.391, 3.342, 4.616], [6.24, 7.432, 2.265], [9.831, 0.05, 1.959], [9.94, 9.414, 7.316], [8.449, 8.965, 0.098], [2.047, 4.89, 0.998], [6.855, 4.435, 1.31], [7.108, 9.196, 3.97], [5.476, 5.954, 8.547], [0.756, 6.863, 8.049], [2.554, 0.779, 3.524], [7.959, 4.443, 6.924], [9.649, 0.165, 4.742], [0.826, 8.53, 0.621], [6.379, 0.295, 0.886], [3.164, 8.626, 1.84], [1.462, 2.25, 5.467], [8.964, 7.514, 2.951], [2.151, 3.363, 3.09], [2.79, 9.716, 9.617], [6.027, 8.518, 9.507], [4.013, 2.632, 4.879], [4.016, 5.282, 2.81], [9.3, 2.119, 6.98], [9.394, 3.617, 1.926], [0.475, 7.66, 5.533], [6.878, 1.942, 6.058], [6.092, 2.01, 2.958], [3.091, 4.917, 7.782], [10.264, 0.663, 9.822], [7.261, 6.365, 4.46], [5.21, 3.325, 7.944], [1.949, 1.456, 7.949], [1.596, 5.978, 3.466], [3.27, 1.921, 10.264], [6.004, 8.08, 6.512], [4.57, 0.826, 8.318], [8.12, 2.688, 10.103], [3.061, 7.198, 9.89], [8.62, 7.139, 7.118], [3.482, 8.225, 6.931], [5.078, 5.238, 6.064], [0.579, 4.861, 6.14], [0.716, 3.993, 8.928], [8.787, 5.252, 10.02]], "Si": [[7.001, 9.723, 9.927], [2.536, 2.225, 4.288], [3.093, 0.908, 8.951], [8.347, 4.013, 0.74], [2.477, 8.504, 0.361], [10.116, 7.815, 7.084], [9.911, 9.674, 0.466], [2.442, 4.916, 2.556], [4.626, 8.663, 5.858], [8.128, 2.991, 6.217], [4.732, 4.817, 7.612], [7.406, 7.668, 3.428]]}}, "run_times": ["a learned potential's quench at 7 K/ps in LAMMPS, 4 melts to a run, 4 runs (397 to 402 atoms): 3,033 to 3,210 s each on 4 vCPUs (AMD EPYC).", "a learned potential's quench of 6 small cells in LAMMPS (77 atoms): 225 s on 4 vCPUs (AMD EPYC).", "r²SCAN relaxation, 6 runs (77 to 82 atoms): 33 to 97 s each on 16 vCPUs (AMD EPYC, Intel Xeon).", "r²SCAN single point, 6 runs (77 to 82 atoms): 6 to 11 s each on 16 vCPUs (AMD EPYC).", "HSE06 single point, 6 runs (77 to 82 atoms): 14 to 22 s each on 16 vCPUs (AMD EPYC)."]}